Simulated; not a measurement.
{"material": "P4/nmm BaHBr(101) on F-43m ZnSe(110)", "family": "junctions of semiconductors and insulators", "design": {"substrate": "ZnSe", "film": "BaHBr", "fit": 1}, "method": "One abrupt interface between two stoichiometric slabs in vacuum, at 0 K, with the film strained to the substrate. Indices are on the axes of each space group's standard setting. Each crystal was relaxed beforehand in r²SCAN+rVV10 in VASP. The learned potential PET-MAD ranked its faces and endings, and with D3 chose the arrangement, and but for magnetic metals and some other magnets set the film's thinning and inner displacements and each slab's far face, which DFT holds as they are. r²SCAN+rVV10 in our DFT code (PAW, 480 eV, dipole correction) relaxed up to 6 Å on each side of the interface, and the same atoms of each slab alone, for up to three pairs of endings. The values are those of the pair with the highest work of separation less the cost of its two cuts, which is the potential's less what the bare slabs gain in DFT. Band edges are those of the unstrained bulk crystals in HSE06, plus any spin–orbit shift from r²SCAN in VASP, lined up by the atoms' potentials in each slab's middle, and followed to the interface along any field there.", "check_against_measurements": {"summary": "The valence offsets were compared with published measurements on 103 pairs, whatever face was measured, and the conduction offsets on 40, many of them derived from measured gaps. They were 0.91 and 0.93 eV off (root mean square). Half of the valence offsets were within 0.38 eV, but 19 missed by over 1 eV, and the worst by 3.9 eV. Sorted afterwards, those with a face that is said to be made neutral by a partly filled plane, or with a warning of a field, did no better than predicting no change, and those with a gap of over 6 eV were about 1.2 eV off. The work and the dipole are unchecked. About a fifth of the library was added after this comparison: most of its magnets, ordered alloys and semimetals, every crystal of over 24 atoms, and those with Pr, Nd or a noble gas.", "properties": {"valence offset": {"bar": "missed, with a mean error in a change of 0.92 eV, against a bar of 0.35 and 1.76 for predicting no change", "least_change_taken_as_resolved": "0.95 eV"}, "conduction offset": {"bar": "missed, with a mean error in a change of 0.70 eV, against a bar of 0.35 and 1.42 for predicting no change", "least_change_taken_as_resolved": "0.95 eV"}}}, "known_limit": "Our DFT code often warns that a k-mesh, which is shifted off Γ, lacks the crystal's symmetry. For 107 bulk crystals with that warning, the HSE06 gaps were within 0.1 eV of VASP's. Its effect on the slabs is untested.", "warnings": ["Nothing tests how far the two crystals would react in time, or whether this interface could be grown. Other faces, endings or oxygen contents can give very different values."], "caution": "Some of these results are doubtful; see the notes after them.", "substrate": {"formula": "ZnSe", "space_group": "F-43m", "lattice_lengths_A": [5.645, 5.645, 5.645], "face": "(110)", "cells_in_the_ending": 1, "outer_planes_before_relaxing": "ZnSe, ZnSe at 2.0 Å", "on_the_relaxed_bare_face": "each element's outermost atom lies at a depth of 0.0 Å for Se and 0.6 Å for Zn", "hse06_gap_eV": 2.34, "r2scan_rvv10_gap_without_spin_orbit_coupling_eV": 1.87, "spin_orbit_coupling_included": true, "bare_ionisation_energy_eV": 6.18, "bare_electron_affinity_eV": 3.84}, "film": {"formula": "BaHBr", "space_group": "P4/nmm", "lattice_lengths_A": [4.518, 4.518, 7.338], "face": "(101)", "cells_in_the_ending": 1, "outer_planes_before_relaxing": "Br, H at 0.6 Å, Ba at 1.3 Å, Ba at 1.8 Å", "on_the_relaxed_bare_face": "each element's outermost atom lies at a depth of 0.0 Å for Br, 0.6 Å for H and 1.2 Å for Ba", "note": "The lattice lengths are the unstrained crystal's, and the bare levels the strained film's.", "hse06_gap_eV": 4.08, "r2scan_rvv10_gap_without_spin_orbit_coupling_eV": 3.44, "spin_orbit_coupling_included": true, "bare_ionisation_energy_eV": 6.44, "bare_electron_affinity_eV": 2.36}, "fit": "3 cells of BaHBr(101) on 5 of ZnSe(110), with [1-1-1] along [1-11], in 112.7 Å² and 190 atoms; the film is strained by +0.6% and −4.2% in the plane and +1.4% along its normal", "values": {"valence_offset_eV": -1.23, "conduction_offset_eV": 0.51, "work_of_separation_J_per_m2": 0.45, "shortest_distance_across_A": 1.69, "interface_dipole_eV": -0.97, "alignment": "straddling (type I), with the lower conduction edge in ZnSe and the higher valence edge in ZnSe"}, "standard_errors": {}, "definitions": {"valence_offset_eV": "The film's valence edge less the substrate's.", "conduction_offset_eV": "The film's conduction edge less the substrate's.", "work_of_separation_J_per_m2": "The energy to part the interface into two relaxed slabs, with the film still strained.", "shortest_distance_across_A": "The shortest distance between an atom of the substrate and one of the film.", "interface_dipole_eV": "How far joining raises the film's levels against the substrate's, from where a common vacuum level puts them."}, "search": ["the learned potential PET-MAD, with D3's dispersion, relaxed 32 placings, and has a work of separation of 0.48 J/m² for this one", "ZnSe ends, before relaxing and in one cell of its face, in ZnSe, ZnSe at 2.0 Å", "BaHBr ends, before relaxing and in one cell of its face, in Br, H at 0.6 Å, Ba at 1.3 Å, Ba at 1.8 Å"], "other_endings": [], "bonding": "shortest distance across 1.69 Å (H–Zn, the film's atom first); contacts within 1.17 times their covalent radii and 0.7 Å of both atoms' shortest: H–Zn 0.9 per nm² at 1.69 Å, Br–Zn 2.7 per nm² at 2.51–2.58 Å, Ba–Se 4.4 per nm² at 3.18–3.76 Å", "structure": {"cell_A": [[-7.983, 5.645, 0.0], [-3.991, -11.289, 0.0], [0.0, 0.0, 51.84]], "symbols": "Zn Se Zn Se Zn Se Zn Se Zn Se Zn Se Zn Se Zn Se Zn Se Zn Se Zn Se Zn Se Zn Se Zn Se Zn Se Zn Se Zn Se Zn Se Zn Se Zn Se Zn Se Zn Se Zn Se Zn Se Zn Se Zn Se Zn Se Zn Se Zn Se Zn Se Zn Se Zn Se Zn Se Zn Se Zn Se Zn Se Zn Se Zn Se Zn Se Zn Se Zn Se Zn Se Zn Se Zn Se Zn Se Zn Se Zn Se Zn Se Zn Se Zn Se Br H Ba Ba H Br Br H Ba Ba H Br Br H Ba Ba H Br Br H Ba Ba H Br Br H Ba Ba H Br Br H Ba Ba H Br Br H Ba Ba H Br Br H Ba Ba H Br Br H Ba Ba H Br Br H Ba Ba H Br Br H Ba Ba H Br Br H Ba Ba H Br Br H Ba Ba H Br Br H Ba Ba H Br Br H Ba Ba H Br", "substrate_atoms": 100, "positions_from_the_learned_potential_A": [[-5.99, -2.41, 7.24], [-3.99, -1.29, 6.6], [-7.98, -5.66, 8.67], [-5.99, -4.24, 8.77], [-5.99, -2.81, 10.77], [-7.98, -1.39, 10.73], [-7.98, -5.64, 12.74], [-5.99, -4.23, 12.74], [-5.99, -2.82, 14.74], [-7.98, -1.41, 14.74], [-7.98, -5.64, 16.73], [-5.99, -4.23, 16.73], [-5.99, -2.82, 18.73], [-7.98, -1.41, 18.73], [-8.0, -5.62, 20.69], [-6.0, -4.22, 20.74], [-5.96, -2.79, 22.73], [-8.0, -1.42, 22.64], [-7.99, -5.43, 24.48], [-6.01, -4.06, 24.8], [-5.99, 3.24, 7.24], [-7.99, -6.93, 6.6], [-7.98, -0.01, 8.67], [-5.99, 1.41, 8.77], [-5.99, 2.83, 10.77], [-7.98, 4.25, 10.73], [-7.98, -0.0, 12.74], [-5.99, 1.41, 12.74], [-5.99, 2.82, 14.74], [-7.98, 4.23, 14.74], [-7.98, -0.0, 16.73], [-5.99, 1.41, 16.73], [-5.99, 2.82, 18.73], [-7.98, 4.23, 18.73], [-7.98, 0.04, 20.67], [-5.97, 1.41, 20.76], [-5.96, 2.78, 22.8], [-7.96, 4.2, 22.67], [-8.02, 0.34, 24.21], [-5.99, 1.38, 24.89], [-2.0, -2.41, 7.24], [-7.99, 4.36, 6.6], [-3.99, -5.66, 8.67], [-2.0, -4.24, 8.77], [-1.99, -2.81, 10.77], [-3.99, -1.39, 10.73], [-3.99, -5.64, 12.74], [-2.0, -4.23, 12.74], [-2.0, -2.82, 14.74], [-3.99, -1.41, 14.74], [-3.99, -5.64, 16.73], [-2.0, -4.23, 16.73], [-2.0, -2.82, 18.73], [-3.99, -1.41, 18.73], [-3.98, -5.61, 20.69], [-1.99, -4.2, 20.77], [-1.99, -2.85, 22.85], [-3.96, -1.41, 22.8], [-4.1, -5.46, 24.42], [-2.05, -4.27, 24.95], [-5.99, -8.05, 7.24], [-3.99, -6.93, 6.6], [-3.99, -0.01, 8.67], [-2.0, 1.41, 8.77], [-5.99, -8.46, 10.77], [-7.98, -7.04, 10.73], [-3.99, -0.0, 12.74], [-2.0, 1.41, 12.74], [-5.99, -8.47, 14.74], [-7.98, -7.06, 14.74], [-3.99, -0.0, 16.73], [-2.0, 1.41, 16.73], [-5.99, -8.47, 18.73], [-7.98, -7.06, 18.73], [-3.98, -0.03, 20.75], [-2.0, 1.4, 20.7], [-6.03, -8.43, 22.65], [-8.02, -7.03, 22.68], [-3.9, -0.02, 24.82], [-6.0, -9.79, 24.63], [-9.98, -2.41, 7.24], [-7.99, -1.29, 6.6], [-7.98, 5.63, 8.67], [-9.98, -4.24, 8.77], [-9.98, -2.81, 10.77], [-3.99, -7.04, 10.73], [0.0, 0.0, 12.74], [-9.98, -4.23, 12.74], [-9.98, -2.82, 14.74], [-3.99, -7.06, 14.74], [0.0, 0.0, 16.73], [-9.98, -4.23, 16.73], [-9.98, -2.82, 18.73], [-3.99, -7.06, 18.73], [-7.98, 5.63, 20.7], [-10.0, -4.22, 20.74], [-10.0, -2.83, 22.75], [-4.02, -7.06, 22.65], [-3.95, -11.01, 24.37], [-9.95, -4.06, 24.84], [-3.0, -6.27, 45.24], [-4.55, -3.15, 44.63], [-1.95, -3.43, 43.99], [-9.59, -2.95, 43.42], [-3.07, -1.22, 42.81], [-8.55, -0.18, 42.01], [-4.1, -4.05, 41.41], [-9.58, -3.0, 40.75], [-3.06, -1.25, 40.0], [-2.69, -6.52, 39.55], [-8.14, -1.02, 38.8], [-1.67, -3.73, 38.18], [-5.18, -1.98, 37.48], [-2.7, -6.56, 36.86], [-8.15, -1.07, 36.1], [-3.79, -4.45, 35.65], [-9.24, 1.05, 34.9], [-2.77, -1.66, 34.28], [-10.27, -1.79, 33.58], [-3.79, -4.5, 32.96], [-9.24, 1.0, 32.2], [-4.87, -2.39, 31.68], [-2.35, -2.51, 30.96], [-7.8, -1.43, 30.38], [-3.31, -5.3, 29.68], [-4.88, -2.41, 28.77], [-2.36, -2.56, 28.2], [-9.88, -2.22, 27.82], [-7.44, -2.21, 27.23], [-8.27, 4.23, 26.22], [-7.0, -8.16, 45.24], [-8.55, -5.03, 44.63], [-5.94, -5.32, 43.99], [-1.61, 0.81, 43.42], [-7.06, -3.1, 42.81], [-4.56, -7.71, 42.01], [-8.09, -5.93, 41.41], [-1.6, 0.76, 40.75], [-7.05, -3.13, 40.0], [-6.68, -8.4, 39.55], [-4.15, -8.55, 38.8], [-5.66, -5.61, 38.18], [-9.17, -3.86, 37.48], [-6.69, -8.45, 36.86], [-4.15, -8.59, 36.1], [-7.78, -6.33, 35.65], [-5.24, -6.48, 34.9], [-6.76, -3.54, 34.28], [-6.27, -9.32, 33.58], [-7.79, -6.38, 32.96], [-5.25, -6.52, 32.2], [-8.82, -4.25, 31.76], [-6.3, -4.4, 30.97], [-3.79, -8.96, 30.48], [-7.34, -7.24, 29.85], [-8.78, -4.27, 29.05], [-6.37, -4.51, 28.1], [-5.86, -9.55, 27.78], [-11.41, -4.12, 27.62], [-4.54, -6.81, 26.6], [-7.0, 1.25, 45.24], [-0.56, -1.27, 44.63], [-5.94, 4.09, 43.99], [-5.6, -1.07, 43.42], [-11.05, -4.98, 42.81], [-4.56, 1.7, 42.01], [-8.09, 3.48, 41.41], [-5.59, -1.12, 40.75], [-11.04, -5.02, 40.0], [-6.68, 1.01, 39.55], [-4.15, 0.86, 38.8], [-5.66, 3.8, 38.18], [-1.19, -0.1, 37.48], [-6.69, 0.96, 36.86], [-4.15, 0.82, 36.1], [-7.78, 3.07, 35.65], [-5.24, 2.93, 34.9], [-10.75, -5.42, 34.28], [-6.27, 0.09, 33.58], [-7.79, 3.03, 32.96], [-5.25, 2.88, 32.2], [-0.92, -0.47, 31.76], [-10.34, -6.29, 31.12], [-3.9, 0.4, 30.18], [-7.41, 2.15, 29.6], [-1.02, -0.5, 29.13], [-10.37, -6.2, 28.49], [-6.05, -0.24, 27.73], [-3.79, -0.66, 26.38], [-8.08, -7.02, 26.46]], "relaxed_positions_A": [[-5.99, -2.41, 7.24], [-3.99, -1.29, 6.6], [-7.98, -5.66, 8.67], [-5.99, -4.24, 8.77], [-5.99, -2.81, 10.77], [-7.98, -1.39, 10.73], [-7.98, -5.64, 12.74], [-5.99, -4.23, 12.74], [-5.99, -2.82, 14.74], [-7.98, -1.41, 14.74], [-7.98, -5.64, 16.73], [-5.99, -4.23, 16.73], [-5.99, -2.82, 18.73], [-7.98, -1.41, 18.73], [-8.0, -5.62, 20.69], [-5.99, -4.21, 20.73], [-5.96, -2.79, 22.74], [-8.0, -1.42, 22.64], [-7.99, -5.43, 24.49], [-6.01, -4.05, 24.8], [-5.99, 3.24, 7.24], [-7.99, -6.93, 6.6], [-7.98, -0.01, 8.67], [-5.99, 1.41, 8.77], [-5.99, 2.83, 10.77], [-7.98, 4.25, 10.73], [-7.98, 0.0, 12.74], [-5.99, 1.41, 12.74], [-5.99, 2.82, 14.74], [-7.98, 4.23, 14.74], [-7.98, 0.0, 16.73], [-5.99, 1.41, 16.73], [-5.99, 2.82, 18.73], [-7.98, 4.23, 18.73], [-7.98, 0.04, 20.68], [-5.96, 1.41, 20.75], [-5.96, 2.78, 22.81], [-7.95, 4.19, 22.67], [-8.01, 0.34, 24.22], [-5.98, 1.38, 24.88], [-2.0, -2.41, 7.24], [-7.99, 4.36, 6.6], [-3.99, -5.66, 8.67], [-2.0, -4.24, 8.77], [-1.99, -2.81, 10.77], [-3.99, -1.39, 10.73], [-3.99, -5.64, 12.74], [-2.0, -4.23, 12.74], [-2.0, -2.82, 14.74], [-3.99, -1.41, 14.74], [-3.99, -5.64, 16.73], [-2.0, -4.23, 16.73], [-2.0, -2.82, 18.73], [-3.99, -1.41, 18.73], [-3.98, -5.61, 20.69], [-1.99, -4.19, 20.77], [-1.99, -2.85, 22.87], [-3.96, -1.41, 22.8], [-4.1, -5.47, 24.43], [-2.05, -4.28, 24.95], [-5.99, -8.05, 7.24], [-3.99, -6.93, 6.6], [-3.99, -0.01, 8.67], [-2.0, 1.41, 8.77], [-5.99, -8.46, 10.77], [-7.98, -7.04, 10.73], [-3.99, 0.0, 12.74], [-2.0, 1.41, 12.74], [-5.99, -8.47, 14.74], [-7.98, -7.06, 14.74], [-3.99, 0.0, 16.73], [-2.0, 1.41, 16.73], [-5.99, -8.47, 18.73], [-7.98, -7.06, 18.73], [-3.98, -0.03, 20.76], [-2.0, 1.4, 20.7], [-6.03, -8.43, 22.67], [-8.01, -7.03, 22.67], [-3.9, -0.01, 24.82], [-6.0, -9.79, 24.63], [-9.98, -2.41, 7.24], [-7.99, -1.29, 6.6], [-7.98, 5.63, 8.67], [-9.98, -4.24, 8.77], [-9.98, -2.81, 10.77], [-3.99, -7.04, 10.73], [0.0, 0.0, 12.74], [-9.98, -4.23, 12.74], [-9.98, -2.82, 14.74], [-3.99, -7.06, 14.74], [0.0, 0.0, 16.73], [-9.98, -4.23, 16.73], [-9.98, -2.82, 18.73], [-3.99, -7.06, 18.73], [-7.98, 5.64, 20.71], [-10.0, -4.22, 20.73], [-10.0, -2.83, 22.76], [-4.01, -7.06, 22.64], [-3.95, -11.03, 24.4], [-9.96, -4.06, 24.83], [-3.0, -6.27, 45.24], [-4.55, -3.14, 44.64], [-1.94, -3.43, 43.99], [-9.58, -2.94, 43.42], [-3.06, -1.21, 42.81], [-8.54, -0.18, 42.02], [-4.09, -4.04, 41.41], [-9.58, -3.0, 40.75], [-3.05, -1.25, 40.01], [-2.68, -6.52, 39.56], [-8.13, -1.02, 38.81], [-1.66, -3.72, 38.19], [-5.17, -1.98, 37.48], [-2.69, -6.56, 36.86], [-8.14, -1.06, 36.11], [-3.78, -4.45, 35.66], [-9.23, 1.05, 34.91], [-2.76, -1.65, 34.29], [-10.26, -1.79, 33.58], [-3.79, -4.49, 32.96], [-9.23, 1.01, 32.21], [-4.87, -2.39, 31.7], [-2.35, -2.49, 30.96], [-7.81, -1.43, 30.38], [-3.31, -5.29, 29.66], [-4.91, -2.39, 28.77], [-2.37, -2.51, 28.25], [-9.9, -2.22, 27.85], [-7.46, -2.21, 27.23], [-8.26, 4.2, 26.21], [-6.99, -8.15, 45.24], [-8.54, -5.03, 44.64], [-5.94, -5.31, 43.99], [-1.6, 0.82, 43.42], [-7.05, -3.1, 42.81], [-4.55, -7.7, 42.02], [-8.08, -5.93, 41.41], [-1.59, 0.77, 40.75], [-7.04, -3.13, 40.01], [-6.67, -8.4, 39.56], [-4.14, -8.54, 38.81], [-5.65, -5.6, 38.19], [-9.16, -3.86, 37.48], [-6.68, -8.44, 36.86], [-4.15, -8.59, 36.11], [-7.77, -6.33, 35.66], [-5.24, -6.47, 34.91], [-6.75, -3.53, 34.29], [-6.27, -9.32, 33.58], [-7.78, -6.37, 32.96], [-5.24, -6.52, 32.21], [-8.82, -4.25, 31.77], [-6.3, -4.39, 30.95], [-3.79, -8.96, 30.48], [-7.32, -7.25, 29.83], [-8.78, -4.27, 29.05], [-6.37, -4.52, 28.14], [-5.86, -9.55, 27.8], [-11.42, -4.14, 27.61], [-4.54, -6.83, 26.58], [-6.99, 1.26, 45.24], [-0.55, -1.26, 44.64], [-5.94, 4.1, 43.99], [-5.59, -1.06, 43.42], [-11.04, -4.98, 42.81], [-4.55, 1.7, 42.02], [-8.08, 3.48, 41.41], [-5.58, -1.12, 40.75], [-11.03, -5.01, 40.01], [-6.67, 1.01, 39.56], [-4.14, 0.86, 38.81], [-5.65, 3.81, 38.19], [-1.18, -0.09, 37.48], [-6.68, 0.97, 36.86], [-4.15, 0.82, 36.11], [-7.77, 3.08, 35.66], [-5.24, 2.93, 34.91], [-10.74, -5.42, 34.29], [-6.27, 0.09, 33.58], [-7.78, 3.03, 32.96], [-5.24, 2.89, 32.21], [-0.92, -0.46, 31.79], [-10.34, -6.3, 31.12], [-3.91, 0.39, 30.17], [-7.42, 2.14, 29.57], [-1.02, -0.49, 29.15], [-10.38, -6.21, 28.51], [-6.06, -0.25, 27.75], [-3.79, -0.65, 26.38], [-8.09, -7.03, 26.44]], "largest_force_eV_per_A": 0.068}, "notes_on_the_results": {"warnings": ["The joined cell has rearranged, moving an atom of Br in BaHBr by 3.7 Å, and another search could end elsewhere."]}, "run_times": ["structure search with the learned potential PET-MAD and D3 (190 atoms): 479 s on 16 vCPUs (AMD EPYC).", "r²SCAN+rVV10 potentials and edges of a bulk crystal in our DFT code, 2 runs (2 to 6 atoms): 4 to 5 s each on 16 vCPUs (AMD EPYC, Intel Xeon).", "HSE06 band edges of a bulk crystal in our DFT code, 2 runs (2 to 6 atoms): 5 to 6 s each on 16 vCPUs (AMD EPYC).", "r²SCAN+rVV10 relaxation of a slab in our DFT code, 3 runs (90 to 190 atoms): 88 to 377 s each on 16 vCPUs (AMD EPYC).", "r²SCAN+rVV10 single point of a slab in our DFT code, 3 runs (90 to 190 atoms): 68 to 209 s each on 16 vCPUs (AMD EPYC, Intel Xeon)."]}